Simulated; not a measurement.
{"series": "Ordered monolayers: R–SH → RS* + H*; bare MgO(100); 3.79 molecules per nm²", "what_changes": "the tail", "about": "These values are gathered from the members' own records, and the series may have further members that aren't given here. A pair of members is compared in the methods that have both. The methods disagree on it if two put it in opposite orders, each by more than any stated margin, and it's otherwise too close to tell if one is within that margin. Signs are counted likewise. A percentage is null where the mean size is within the margin. Agreement between methods doesn't show that they're right.", "quantities": [{"quantity": "the energy of the equation, per molecule, in eV", "methods_and_checks": ["Plane-wave PAW DFT in VASP 6.6.1, at 0 K with no vibrations. rev-vdW-DF2 relaxed the structures, and r²SCAN+rVV10, optB88-vdW and BEEF-vdW are single points on those. These calculations missed our marks against measured monolayers, as their changes of work function are off by 69 to 87%, mostly too negative, and their energies are unchecked. A second, harder search of 55 random layers found a packing over 0.1 eV lower for 3 of them, by up to 0.3 eV (16%). It moved their changes of work function, which depend strongly on the packing, by about 0.14 eV (12%) on average, and by up to 1.6 eV."], "members": [{"member": "R = butyl", "note": "Protons moved as it relaxed. In each cell the molecules have given none to the face, where by the equation they give 1. The values are of the relaxed structure.", "rev-vdW-DF2": -0.73, "r²SCAN+rVV10": -0.77, "optB88-vdW": -0.92, "BEEF-vdW": -0.56}, {"member": "R = phenyl", "note": "Protons moved as it relaxed. In each cell the molecules have given 1 to the face, where by the equation they give 2. The values are of the relaxed structure.", "rev-vdW-DF2": -0.85, "r²SCAN+rVV10": -0.98, "optB88-vdW": -1.03, "BEEF-vdW": -0.57}, {"member": "R = octyl", "note": "Protons moved as it relaxed. In each cell the molecules have given none to the face, where by the equation they give 1. The values are of the relaxed structure.", "rev-vdW-DF2": -1.07, "r²SCAN+rVV10": -1.11, "optB88-vdW": -1.41, "BEEF-vdW": -0.84}, {"member": "R = 1H,1H,2H,2H-perfluorodecyl", "note": "Protons moved as it relaxed. In each cell the molecules have given 1 to the face, where by the equation they give 2. The values are of the relaxed structure.", "rev-vdW-DF2": -1.23, "r²SCAN+rVV10": -1.5, "optB88-vdW": -1.8, "BEEF-vdW": -1.29}, {"member": "R = dodecyl", "note": "Protons moved as it relaxed. In each cell the molecules have given none to the face, where by the equation they give 1. The values are of the relaxed structure.", "rev-vdW-DF2": -1.41, "r²SCAN+rVV10": -1.47, "optB88-vdW": -1.89, "BEEF-vdW": -1.1}, {"member": "R = octadecyl", "note": "Protons moved as it relaxed. In each cell the molecules have given none to the face, where by the equation they give 1. The values are of the relaxed structure.", "rev-vdW-DF2": -1.93, "r²SCAN+rVV10": -2.01, "optB88-vdW": -2.63, "BEEF-vdW": -1.42}], "agreement": {"margin": 0.1, "all methods": {"on_each_member's_sign": {"agree": 6, "disagree": 0}, "on_each_pair's_order": {"agree": 13, "disagree": 1, "too_close_to_tell": 1}}, "r²SCAN+rVV10 against rev-vdW-DF2": {"on_each_member's_sign": {"agree": 6, "disagree": 0}, "on_each_pair's_order": {"agree": 14, "disagree": 0, "too_close_to_tell": 1}, "mean_difference": -0.103, "mean_absolute_difference_as_percent_of_the_mean_size": 8.6, "mean_absolute_difference_in_changes_between_members_as_percent_of_their_mean_size": 18.4}, "optB88-vdW against rev-vdW-DF2": {"on_each_member's_sign": {"agree": 6, "disagree": 0}, "on_each_pair's_order": {"agree": 14, "disagree": 0, "too_close_to_tell": 1}, "mean_difference": -0.41, "mean_absolute_difference_as_percent_of_the_mean_size": 34.1, "mean_absolute_difference_in_changes_between_members_as_percent_of_their_mean_size": 49.5}, "BEEF-vdW against rev-vdW-DF2": {"on_each_member's_sign": {"agree": 6, "disagree": 0}, "on_each_pair's_order": {"agree": 13, "disagree": 1, "too_close_to_tell": 1}, "mean_difference": 0.24, "mean_absolute_difference_as_percent_of_the_mean_size": 21.6, "mean_absolute_difference_in_changes_between_members_as_percent_of_their_mean_size": 42.3}}}, {"quantity": "the change of work function, in eV", "methods_and_checks": ["Plane-wave PAW DFT in VASP 6.6.1, at 0 K with no vibrations. rev-vdW-DF2 relaxed the structures, and r²SCAN+rVV10, optB88-vdW and BEEF-vdW are single points on those. These calculations missed our marks against measured monolayers, as their changes of work function are off by 69 to 87%, mostly too negative, and their energies are unchecked. A second, harder search of 55 random layers found a packing over 0.1 eV lower for 3 of them, by up to 0.3 eV (16%). It moved their changes of work function, which depend strongly on the packing, by about 0.14 eV (12%) on average, and by up to 1.6 eV."], "members": [{"member": "R = butyl", "note": "Protons moved as it relaxed. In each cell the molecules have given none to the face, where by the equation they give 1. The values are of the relaxed structure.", "rev-vdW-DF2": -1.03, "r²SCAN+rVV10": -1.09, "optB88-vdW": -1.03, "BEEF-vdW": -1.02}, {"member": "R = phenyl", "note": "Protons moved as it relaxed. In each cell the molecules have given 1 to the face, where by the equation they give 2. The values are of the relaxed structure.", "rev-vdW-DF2": 0.75, "r²SCAN+rVV10": 0.78, "optB88-vdW": 0.76, "BEEF-vdW": 0.84}, {"member": "R = octyl", "note": "Protons moved as it relaxed. In each cell the molecules have given none to the face, where by the equation they give 1. The values are of the relaxed structure.", "rev-vdW-DF2": -0.96, "r²SCAN+rVV10": -1.01, "optB88-vdW": -0.97, "BEEF-vdW": -0.96}, {"member": "R = 1H,1H,2H,2H-perfluorodecyl", "note": "Protons moved as it relaxed. In each cell the molecules have given 1 to the face, where by the equation they give 2. The values are of the relaxed structure.", "rev-vdW-DF2": 2.07, "r²SCAN+rVV10": 2.14, "optB88-vdW": 2.1, "BEEF-vdW": 2.16}, {"member": "R = dodecyl", "note": "Protons moved as it relaxed. In each cell the molecules have given none to the face, where by the equation they give 1. The values are of the relaxed structure.", "rev-vdW-DF2": -1.02, "r²SCAN+rVV10": -1.07, "optB88-vdW": -1.02, "BEEF-vdW": -1.01}, {"member": "R = octadecyl", "note": "Protons moved as it relaxed. In each cell the molecules have given none to the face, where by the equation they give 1. The values are of the relaxed structure.", "rev-vdW-DF2": -0.97, "r²SCAN+rVV10": -1.02, "optB88-vdW": -0.97, "BEEF-vdW": -0.96}], "agreement": {"margin": 0.3, "all methods": {"on_each_member's_sign": {"agree": 6, "disagree": 0}, "on_each_pair's_order": {"agree": 9, "disagree": 0, "too_close_to_tell": 6}}, "r²SCAN+rVV10 against rev-vdW-DF2": {"on_each_member's_sign": {"agree": 6, "disagree": 0}, "on_each_pair's_order": {"agree": 9, "disagree": 0, "too_close_to_tell": 6}, "mean_difference": -0.0183, "mean_absolute_difference_as_percent_of_the_mean_size": 4.6, "mean_absolute_difference_in_changes_between_members_as_percent_of_their_mean_size": 4.3}, "optB88-vdW against rev-vdW-DF2": {"on_each_member's_sign": {"agree": 6, "disagree": 0}, "on_each_pair's_order": {"agree": 9, "disagree": 0, "too_close_to_tell": 6}, "mean_difference": 0.005, "mean_absolute_difference_as_percent_of_the_mean_size": 0.7, "mean_absolute_difference_in_changes_between_members_as_percent_of_their_mean_size": 1.1}, "BEEF-vdW against rev-vdW-DF2": {"on_each_member's_sign": {"agree": 6, "disagree": 0}, "on_each_pair's_order": {"agree": 9, "disagree": 0, "too_close_to_tell": 6}, "mean_difference": 0.035, "mean_absolute_difference_as_percent_of_the_mean_size": 3.1, "mean_absolute_difference_in_changes_between_members_as_percent_of_their_mean_size": 3.3}}}]}